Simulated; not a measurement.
{"title": "Ordered monolayers of R–COOH (R = phenyl) on bare Re(0001)", "method": "Plane-wave PAW DFT in VASP 6.6.1, at 0 K with no vibrations. rev-vdW-DF2 relaxed the structures, and r²SCAN+rVV10, optB88-vdW and BEEF-vdW are single points on those. The three vdW-DFs use VASP's recommended PAW datasets at 500 eV, and r²SCAN+rVV10 harder ones at 600 eV. The single points have real-space projectors, a dipole correction and on a metal a finer mesh of k-points than the relaxations. Smearing is Gaussian, of 0.15 eV on a metal and otherwise 0.03, and energies are extrapolated to none. At each density, rigid molecules with extended chains were packed from random starts, the learned potential PET-MAD-S with D3 relaxed and varied the best of those, and DFT relaxed the lowest few. The free molecule is the lowest of up to four conformers, with its chain extended. A second search on the potential began from the lowest arrangements of the heads and their protons that it had found with ethyl tails. A further search started with a ring lying flat on the face, and kept only layers whose every molecule is bound to it.", "known_errors": "This kind of calculation missed our marks against measured monolayers, each of which was compared at its measured density, or else at the one with the lowest energy per molecule. For 33 layers the change of work function was off by 0.5 to 0.6 eV (69 to 87%, by the functional), mostly too negative, which is about as poor as guessing one value. Only 8 of those were measured from a clean face, and there rev-vdW-DF2 was off by 0.4 eV (56%). The tilts of 22 were off by 23° (109%), mostly too large. The thicknesses of 13 were off by 18%, and the densities of 18 by 19%, both mostly too small. The energies are unchecked. A second, harder search of 55 random layers found a packing over 0.1 eV lower for 3 of them, by up to 0.3 eV (16%). It moved their changes of work function, which depend strongly on the packing, by about 0.14 eV (12%) on average, and by up to 1.6 eV. Finer k-points moved 16 layers' energies by at most 0.02 eV (0.3% on average). The layer is a perfect crystal with at most three molecules in its cell, on a flat face. So small a cell can space the heads unevenly, which overstates a layer's crowding. A real layer has disordered chains, domains and pinholes, and may rebuild the face, as thiolates do on Cu, Ag and Au by binding adatoms. The search started from the stated form of the head, with acidic protons free to move, so another form may be lower. No barrier to forming the layer, or to its falling apart, was calculated. The energies leave out the entropy that a gas loses on binding, and any solvent, so they don't by themselves say which density forms. ", "face": {"name": "bare Re(0001)", "made": "The slab was cut from the bulk crystal, with 4 atomic layers. The lowest 2 are held at the bulk's places. It keeps the lattice constants of r²SCAN+rVV10, and was relaxed again in each layer's own cell."}, "molecule": {"formula": "C₇H₆O₂", "smiles": "OC(=O)c1ccccc1", "R": "phenyl"}, "equation": "R–COOH → RCOO* + ½ H₂", "notation": "* marks what is on the face, and a negative energy is downhill from the clean face and the gas. A tilt is from the face's normal, and the thickness runs from the clean face's highest atom to each molecule's highest, both other than H, and is averaged over the cell's molecules. The change of work function is that of the vacuum level over the face, against that under the slab.", "layers": [{"molecules_per_nm²": 5.08, "area_per_molecule_Å²": 19.7, "molecules_in_the_cell": 2, "k_points": "5×9", "energy_of_the_equation_per_molecule_eV": {"rev-vdW-DF2": -1.86, "r²SCAN+rVV10": -2.05, "optB88-vdW": -2.06, "BEEF-vdW": -1.37}, "energy_per_area_in_rev-vdW-DF2_eV_per_nm²": -9.4, "change_of_work_function_eV": {"rev-vdW-DF2": -1.94, "r²SCAN+rVV10": -2.05, "optB88-vdW": -1.89, "BEEF-vdW": -1.83}, "work_function_of_the_clean_slab_eV": {"rev-vdW-DF2": 5.28, "r²SCAN+rVV10": 5.17, "optB88-vdW": 5.26, "BEEF-vdW": 5.24}, "tilt_of_each_tail_degrees": [5, 6], "thickness_Å": 7.0, "each_molecule's_bonds_to_the_face_Å": ["O–Re 2.12, O–Re 2.14", "O–Re 2.11, O–Re 2.14"], "packings_relaxed_with_the_potential": 240, "DFT's_other_packings_above_it_eV_per_molecule": [0.05, 0.06]}, {"molecules_per_nm²": 4.36, "area_per_molecule_Å²": 22.9, "molecules_in_the_cell": 2, "k_points": "4×9", "energy_of_the_equation_per_molecule_eV": {"rev-vdW-DF2": -1.81, "r²SCAN+rVV10": -2.07, "optB88-vdW": -1.81, "BEEF-vdW": -0.91}, "energy_per_area_in_rev-vdW-DF2_eV_per_nm²": -7.9, "change_of_work_function_eV": {"rev-vdW-DF2": -1.47, "r²SCAN+rVV10": -1.54, "optB88-vdW": -1.41, "BEEF-vdW": -1.33}, "work_function_of_the_clean_slab_eV": {"rev-vdW-DF2": 5.28, "r²SCAN+rVV10": 5.17, "optB88-vdW": 5.26, "BEEF-vdW": 5.23}, "tilt_of_each_tail_degrees": [64, 17], "thickness_Å": 5.4, "each_molecule's_bonds_to_the_face_Å": ["O–Re 2.06, O–Re 2.09, C–Re 2.32, C–Re 2.41, C–Re 2.42, C–Re 2.54, C–Re 2.58", "O–Re 2.11, O–Re 2.13"], "packings_relaxed_with_the_potential": 236, "DFT's_other_packings_above_it_eV_per_molecule": [0.01, 0.02, 0.1], "doubts": ["Some of these results are doubtful; see the notes after them."], "notes_on_the_results": {"doubts": ["A ring has leant over, and binds the metal through its own carbons, so its values are unlike an upright layer's, which in BEEF-vdW is often the lower."]}}, {"molecules_per_nm²": 3.81, "area_per_molecule_Å²": 26.2, "molecules_in_the_cell": 2, "k_points": "4×9", "energy_of_the_equation_per_molecule_eV": {"rev-vdW-DF2": -1.97, "r²SCAN+rVV10": -2.22, "optB88-vdW": -1.97, "BEEF-vdW": -1.16}, "energy_per_area_in_rev-vdW-DF2_eV_per_nm²": -7.5, "change_of_work_function_eV": {"rev-vdW-DF2": -1.51, "r²SCAN+rVV10": -1.58, "optB88-vdW": -1.44, "BEEF-vdW": -1.37}, "work_function_of_the_clean_slab_eV": {"rev-vdW-DF2": 5.28, "r²SCAN+rVV10": 5.18, "optB88-vdW": 5.26, "BEEF-vdW": 5.24}, "tilt_of_each_tail_degrees": [71, 10], "thickness_Å": 5.3, "each_molecule's_bonds_to_the_face_Å": ["O–Re 2.08, O–Re 2.12, C–Re 2.33, C–Re 2.38, C–Re 2.40, C–Re 2.41, C–Re 2.56", "O–Re 2.10, O–Re 2.13"], "packings_relaxed_with_the_potential": 234, "DFT's_other_packings_above_it_eV_per_molecule": [0.17, 0.19, 0.2], "doubts": ["Some of these results are doubtful; see the notes after them."], "notes_on_the_results": {"doubts": ["A ring has leant over, and binds the metal through its own carbons, so its values are unlike an upright layer's, which in BEEF-vdW is often the lower."]}}], "between_the_densities": {"molecules_per_nm²_with_the_lowest_energy_per_molecule": {"rev-vdW-DF2": 3.81, "r²SCAN+rVV10": 3.81, "optB88-vdW": 5.08, "BEEF-vdW": 5.08}, "one_density_is_within_0.05_eV_of_the_lowest_in_every_method": false, "energy_of_each_added_molecule_eV": {"from 3.81 to 4.36 per nm²": {"rev-vdW-DF2": -0.7, "r²SCAN+rVV10": -1.0, "optB88-vdW": -0.7, "BEEF-vdW": 0.9}, "from 4.36 to 5.08 per nm²": {"rev-vdW-DF2": -2.1, "r²SCAN+rVV10": -1.9, "optB88-vdW": -3.6, "BEEF-vdW": -4.2}}, "note": "An added molecule's energy is a small difference between two layers, which magnifies their errors several times."}, "structure_of_one_layer": {"molecules_per_nm²": 4.36, "cell_Å": [[-6.879, -7.149, 0.0], [4.127, -2.383, 0.0], [0.0, 0.0, 30.0]], "atoms_Å": ["Re -1.38 -5.56 1.00 held", "Re 0.00 -6.35 3.23 held", "Re -1.40 -5.55 5.50", "Re -0.03 -6.31 7.65", "Re -4.13 -5.56 1.00 held", "Re -2.75 -6.35 3.23 held", "Re -4.16 -5.56 5.55", "Re -2.77 -6.36 7.68", "Re 0.00 -3.18 1.00 held", "Re 1.38 -3.97 3.23 held", "Re -0.00 -3.17 5.51", "Re 1.34 -3.93 7.66", "Re -2.75 -3.18 1.00 held", "Re -1.38 -3.97 3.23 held", "Re -2.78 -3.18 5.54", "Re -1.39 -3.96 7.63", "Re 1.38 -0.79 1.00 held", "Re 2.75 -1.59 3.23 held", "Re 1.37 -0.78 5.54", "Re 2.74 -1.59 7.69", "Re 2.75 -3.18 1.00 held", "Re 0.00 -1.59 3.23 held", "Re 2.74 -3.16 5.56", "Re -0.01 -1.59 7.62", "Re -2.75 -7.94 1.00 held", "Re -5.50 -6.35 3.23 held", "Re -2.77 -7.93 5.55", "Re -5.49 -6.35 7.70", "O -1.60 -3.93 9.68", "C -2.70 -3.19 9.61", "O -3.91 -3.74 9.72", "C -2.57 -1.76 9.96", "C -3.41 -1.28 10.98", "C -3.18 -0.06 11.59", "C -2.09 0.71 11.17", "C -1.21 0.30 10.17", "C -1.37 -1.01 9.54", "H -4.21 -1.94 11.32", "H -3.81 0.27 12.42", "H -1.86 1.61 11.73", "H -0.24 0.78 10.12", "H -0.39 -1.63 9.57", "O -5.20 -6.15 9.80", "C -4.05 -6.06 10.37", "O -2.95 -6.32 9.77", "C -4.00 -5.67 11.80", "C -2.78 -5.26 12.35", "C -2.71 -4.84 13.68", "C -3.86 -4.86 14.47", "C -5.08 -5.28 13.94", "C -5.16 -5.67 12.60", "H -1.89 -5.29 11.71", "H -1.76 -4.52 14.10", "H -3.81 -4.54 15.52", "H -5.98 -5.29 14.55", "H -6.11 -5.97 12.16"]}, "run_times": ["rev-vdW-DF2 relaxation of a molecule in VASP, with the learned potential PET-MAD-S choosing the steps (15 atoms): 346 s on 32 vCPUs (AMD EPYC).", "single points of a molecule in VASP, in rev-vdW-DF2, optB88-vdW, BEEF-vdW (15 atoms): 244 s on 32 vCPUs (AMD EPYC).", "single points of a molecule in VASP, in r²SCAN+rVV10 (15 atoms): 182 s on 32 vCPUs (AMD EPYC).", "rev-vdW-DF2 relaxation of a molecule in VASP, with the learned potential PET-MAD-S choosing the steps (2 atoms): 160 s on 8 vCPUs (AMD EPYC).", "single points of a molecule in VASP, in rev-vdW-DF2, optB88-vdW, BEEF-vdW (2 atoms): 206 s on 8 vCPUs (AMD EPYC).", "single points of a molecule in VASP, in r²SCAN+rVV10 (2 atoms): 183 s on 8 vCPUs (AMD EPYC).", "search over packings with the learned potential PET-MAD-S and D3, 21 runs (44 to 60 atoms): 153 to 423 s each on 32 vCPUs (AMD EPYC, Intel Xeon).", "rev-vdW-DF2 relaxation in VASP, with the learned potential PET-MAD-S choosing the steps, 11 runs (52 to 60 atoms): 626 to 2,182 s each on 32 vCPUs (AMD EPYC, Intel Xeon).", "rev-vdW-DF2 relaxation in VASP, with the learned potential PET-MAD-S choosing the steps, 10 runs (24 to 32 atoms): 799 to 1,455 s each on 16 vCPUs (AMD EPYC, Intel Xeon).", "single points in VASP, in rev-vdW-DF2, optB88-vdW, BEEF-vdW, 7 runs (52 to 60 atoms): 2,832 to 5,204 s each on 32 vCPUs (AMD EPYC, Intel Xeon).", "single points in VASP, in rev-vdW-DF2, optB88-vdW, BEEF-vdW, 7 runs (24 to 32 atoms): 2,184 to 5,036 s each on 16 vCPUs (AMD EPYC, Intel Xeon).", "single points in VASP, in r²SCAN+rVV10, 6 runs (24 to 60 atoms): 2,086 to 3,991 s each on 32 vCPUs (AMD EPYC, Intel Xeon).", "single points in VASP, in rev-vdW-DF2, with spin, 3 runs (52 to 60 atoms): 869 to 2,316 s each on 32 vCPUs (AMD EPYC)."]}